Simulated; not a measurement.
{"material": "Fm-3m Co(100) on P4₂/mnm MgF₂(100)", "family": "metals on semiconductors and insulators", "design": {"substrate": "MgF2", "film": "Co Fm-3m", "fit": 1}, "method": "One abrupt interface between two stoichiometric slabs in vacuum, at 0 K, with the film strained to the substrate. Indices are on the axes of each space group's standard setting. Each crystal was relaxed beforehand in r²SCAN+rVV10 in VASP. The learned potential PET-MAD ranked its faces and endings, and with D3 chose the arrangement, and but for magnetic metals and some other magnets set the film's thinning and inner displacements and each slab's far face, which DFT holds as they are. r²SCAN+rVV10 in our DFT code (PAW, 480 eV, dipole correction) relaxed up to 6 Å on each side of the interface, and the same atoms of each slab alone, for up to three pairs of endings. The values are those of the pair with the highest work of separation less the cost of its two cuts, which is the potential's less what the bare slabs gain in DFT. Band edges are those of the unstrained bulk crystals in HSE06, plus any spin–orbit shift from r²SCAN in VASP, lined up by the atoms' potentials in each slab's middle, and followed to the interface along any field there.", "check_against_measurements": {"summary": "The barriers were compared with published measurements on 249 pairs, whatever face was measured and with a pair's two barriers related by its measured gap, and were 0.45 eV off for electrons and 0.53 for holes (root mean square), with the largest misses on wide gaps. Their differences between two substrates under one metal beat predicting none, though for electrons only narrowly without the gaps of over 5 eV, but those between two metals on one substrate didn't: they were 0.44 eV off against 0.38, though 70% of those measured at 0.2 eV or more had the right sign. The works were compared with those of 62 pairs, mostly from liquid drops on ceramics or glass and then raised by 28% (the median by which the solid metals' calculated surface energies exceed their liquids' measured surface tensions), and were 0.76 J/m² too high on average, most of all on nitrides, SiC and diamond, and their differences were worse than predicting none (1.04 against 0.54 J/m²). The dipole is unchecked. Where two metals' barriers were calculated to differ by 0.65 eV or more, the measured difference was typically a third of that, so a ranking of metals is the calculation's, and may not hold in real contacts. The 25 electron barriers that were calculated at 0.6 eV or less, with 1.5 eV or more for holes, were 0.5 eV too low on average. About a fifth of the library was added after this comparison: most of its magnets, ordered alloys and semimetals, every crystal of over 24 atoms, and those with Pr, Nd or a noble gas. Eleven electron barriers with those metals, seven of them Cr's, were then 0.77 eV off, or 0.43 without Cr on BN, which was 2.2 eV too low. Three more were stopped unfinished.", "properties": {"electron barrier": {"bar": "missed, with an error in a change of substrate of 0.63 eV, against a bar of 0.40 and 1.31 for predicting no change", "least_change_taken_as_resolved": "0.65 eV"}, "hole barrier": {"bar": "missed, with an error in a change of substrate of 0.80 eV, against a bar of 0.40 and 1.71 for predicting no change", "least_change_taken_as_resolved": "0.8 eV"}}, "failed": {"a barrier's change between two metals on one substrate": "an error of 0.44 eV, against a bar of 0.40 and 0.38 for predicting no change", "work of separation": "an error in a change of 1.04 J/m², against a bar of 0.45 and 0.54 for predicting no change"}}, "warnings": ["Nothing tests how far the two crystals would react in time, or whether this interface could be grown. Other faces, endings or oxygen contents can give very different values."], "caution": "Some of these results are doubtful; see the notes after them.", "substrate": {"formula": "MgF2", "space_group": "P4_2/mnm", "lattice_lengths_A": [4.586, 4.586, 3.027], "face": "(100)", "cells_in_the_ending": 1, "outer_planes_before_relaxing": "F, Mg at 0.9 Å, F at 1.8 Å, F at 2.3 Å", "on_the_relaxed_bare_face": "each element's outermost atom lies at a depth of 0.0 Å for F and 1.0 Å for Mg", "hse06_gap_eV": 9.63, "r2scan_rvv10_gap_without_spin_orbit_coupling_eV": 8.14, "spin_orbit_coupling_included": false, "bare_ionisation_energy_eV": 11.62, "bare_electron_affinity_eV": 1.98}, "film": {"formula": "Co", "space_group": "Fm-3m", "lattice_lengths_A": [3.502, 3.502, 3.502], "face": "(100)", "cells_in_the_ending": 1, "outer_planes_before_relaxing": "Co, Co at 1.8 Å", "note": "The lattice lengths are the unstrained crystal's, and the bare levels the strained film's.", "bare_work_function_eV": 4.47}, "fit": "9 cells of Co(100) on 4 of MgF₂(100), with [01-2] along [01-2], in 55.5 Å² and 159 atoms; the film is strained by +4.1% and −3.4% in the plane and −0.4% along its normal", "values": {"electron_barrier_eV": 2.75, "hole_barrier_eV": 6.88, "work_of_separation_J_per_m2": 0.54, "shortest_distance_across_A": 2.13, "interface_dipole_eV": -0.27}, "standard_errors": {}, "definitions": {"electron_barrier_eV": "The substrate's conduction edge less the Fermi level.", "hole_barrier_eV": "The Fermi level less the substrate's valence edge.", "work_of_separation_J_per_m2": "The energy to part the interface into two relaxed slabs, with the film still strained.", "shortest_distance_across_A": "The shortest distance between an atom of the substrate and one of the film.", "interface_dipole_eV": "How far joining raises the film's levels against the substrate's, from where a common vacuum level puts them."}, "search": ["the learned potential PET-MAD, with D3's dispersion, relaxed 32 placings, and has a work of separation of 0.63 J/m² for this one", "MgF₂ ends, before relaxing and in one cell of its face, in F, Mg at 0.9 Å, F at 1.8 Å, F at 2.3 Å", "the potential has no spin, and was given Ni in place of Co", "in the search, ferromagnetic Co kept its bulk's structure throughout"], "other_endings": [], "bonding": "shortest distance across 2.13 Å (Co–F, the film's atom first); contacts within 1.17 times their covalent radii and 0.7 Å of both atoms' shortest: Co–F 1.8 per nm² at 2.13 Å, Co–Mg 1.8 per nm² at 3.10 Å", "structure": {"cell_A": [[6.053, 4.586, 0.0], [-6.053, 4.586, 0.0], [0.0, 0.0, 44.8]], "symbols": "F Mg F F Mg F F Mg F F Mg F F Mg F F Mg F F Mg F F Mg F F Mg F F Mg F F Mg F F Mg F F Mg F F Mg F F Mg F F Mg F F Mg F F Mg F F Mg F F Mg F F Mg F F Mg F F Mg F F Mg F F Mg F F Mg F F Mg F F Mg F F Mg F F Mg F F Mg F F Mg F Co Co Co Co Co Co Co Co Co Co Co Co Co Co Co Co Co Co Co Co Co Co Co Co Co Co Co Co Co Co Co Co Co Co Co Co Co Co Co Co Co Co Co Co Co Co Co Co Co Co Co Co Co Co Co Co Co Co Co Co Co Co Co", "substrate_atoms": 96, "positions_from_the_learned_potential_A": [[-3.03, 6.22, 7.23], [-1.51, 6.82, 8.21], [3.03, 3.31, 9.06], [-1.51, 5.54, 9.67], [-3.03, 4.59, 10.55], [4.54, 3.66, 11.43], [-3.03, 5.96, 11.96], [-1.51, 6.88, 12.86], [3.03, 3.2, 13.76], [-1.51, 5.49, 14.24], [-3.03, 4.59, 15.15], [4.54, 3.68, 16.05], [-3.03, 5.97, 16.54], [-1.51, 6.88, 17.44], [3.03, 3.2, 18.35], [-1.51, 5.49, 18.83], [-3.03, 4.59, 19.74], [4.54, 3.66, 20.63], [-3.03, 5.92, 21.2], [-1.51, 6.9, 22.03], [3.02, 3.27, 22.87], [-1.5, 5.63, 23.57], [-3.02, 4.6, 24.32], [4.54, 3.56, 25.1], [-0.0, 1.64, 7.23], [1.51, 2.24, 8.21], [-0.0, 3.31, 9.06], [-4.54, 5.54, 9.67], [-0.0, 0.0, 10.55], [1.51, 3.66, 11.43], [0.0, 1.37, 11.96], [1.51, 2.29, 12.86], [-0.0, 3.2, 13.76], [-4.54, 5.49, 14.24], [0.0, 0.0, 15.15], [1.51, 3.68, 16.05], [-0.0, 1.39, 16.54], [1.51, 2.29, 17.44], [-0.0, 3.2, 18.35], [-4.54, 5.49, 18.83], [0.0, 0.0, 19.74], [1.51, 3.66, 20.63], [-0.0, 1.33, 21.2], [1.51, 2.3, 22.03], [-0.02, 3.27, 22.88], [-4.55, 5.63, 23.58], [-0.0, 9.15, 24.36], [1.47, 3.54, 25.11], [-0.0, 6.22, 7.23], [1.51, 6.82, 8.21], [-0.0, 7.89, 9.06], [1.51, 5.54, 9.67], [-0.0, 4.59, 10.55], [-4.54, 3.66, 11.43], [0.0, 5.96, 11.96], [1.51, 6.88, 12.86], [0.0, 7.78, 13.76], [1.51, 5.49, 14.24], [0.0, 4.59, 15.15], [-4.54, 3.68, 16.05], [0.0, 5.97, 16.54], [1.51, 6.88, 17.44], [0.0, 7.78, 18.35], [1.51, 5.49, 18.83], [0.0, 4.59, 19.74], [-4.54, 3.66, 20.64], [0.01, 5.93, 21.2], [1.52, 6.89, 22.05], [0.01, 7.87, 22.89], [1.53, 5.61, 23.6], [0.01, 4.57, 24.32], [-4.51, 3.66, 25.13], [3.03, 6.22, 7.23], [-1.51, 2.24, 8.21], [-3.03, 3.31, 9.06], [4.54, 5.54, 9.67], [3.03, 4.59, 10.55], [-1.51, 3.66, 11.43], [3.03, 5.96, 11.96], [-1.51, 2.29, 12.86], [-3.03, 3.2, 13.76], [4.54, 5.49, 14.24], [3.03, 4.59, 15.15], [-1.51, 3.68, 16.05], [3.03, 5.97, 16.54], [-1.51, 2.29, 17.44], [-3.03, 3.2, 18.35], [4.54, 5.49, 18.83], [3.03, 4.59, 19.74], [-1.51, 3.65, 20.63], [3.02, 5.92, 21.21], [-1.52, 2.29, 22.04], [-3.02, 3.28, 22.9], [4.53, 5.62, 23.61], [3.02, 4.53, 24.36], [-1.51, 3.71, 25.19], [4.38, 3.55, 37.57], [2.7, 3.29, 35.83], [4.38, 3.55, 34.09], [2.7, 3.29, 32.34], [4.38, 3.55, 30.6], [2.7, 3.29, 28.85], [4.38, 3.55, 27.11], [-3.01, 6.09, 37.57], [1.36, 1.25, 35.83], [-3.01, 6.09, 34.09], [1.36, 1.25, 32.34], [-3.01, 6.09, 30.6], [1.36, 1.25, 28.85], [-3.01, 6.09, 27.11], [-4.36, 4.06, 37.57], [0.01, 8.39, 35.83], [-4.36, 4.06, 34.09], [0.01, 8.39, 32.34], [-4.36, 4.06, 30.6], [0.01, 8.39, 28.85], [-4.36, 4.06, 27.11], [2.37, 5.08, 37.57], [0.69, 4.82, 35.83], [2.37, 5.08, 34.09], [0.69, 4.82, 32.34], [2.37, 5.08, 30.6], [0.69, 4.82, 28.85], [2.37, 5.08, 27.11], [1.02, 3.04, 37.57], [-0.66, 2.78, 35.83], [1.02, 3.04, 34.09], [-0.66, 2.78, 32.34], [1.02, 3.04, 30.6], [-0.66, 2.78, 28.85], [1.02, 3.04, 27.11], [-0.32, 1.0, 37.57], [4.05, 5.33, 35.83], [-0.32, 1.0, 34.09], [4.05, 5.33, 32.34], [-0.32, 1.0, 30.6], [4.05, 5.33, 28.85], [-0.32, 1.0, 27.11], [0.35, 6.6, 37.57], [-1.33, 6.35, 35.83], [0.35, 6.6, 34.09], [-1.33, 6.35, 32.34], [0.35, 6.6, 30.6], [-1.33, 6.35, 28.85], [0.35, 6.6, 27.11], [-1.0, 4.57, 37.57], [-2.68, 4.31, 35.83], [-1.0, 4.57, 34.09], [-2.68, 4.31, 32.34], [-1.0, 4.57, 30.6], [-2.68, 4.31, 28.85], [-1.0, 4.57, 27.11], [-2.34, 2.53, 37.57], [2.03, 6.86, 35.83], [-2.34, 2.53, 34.09], [2.03, 6.86, 32.34], [-2.34, 2.53, 30.6], [2.03, 6.86, 28.85], [-2.34, 2.53, 27.11]], "relaxed_positions_A": [[-3.03, 6.22, 7.23], [-1.51, 6.82, 8.21], [3.03, 3.31, 9.06], [-1.51, 5.54, 9.67], [-3.03, 4.59, 10.55], [4.54, 3.66, 11.43], [-3.03, 5.96, 11.96], [-1.51, 6.88, 12.86], [3.03, 3.2, 13.76], [-1.51, 5.49, 14.24], [-3.03, 4.59, 15.15], [4.54, 3.68, 16.05], [-3.03, 5.97, 16.54], [-1.51, 6.88, 17.44], [3.03, 3.2, 18.35], [-1.51, 5.49, 18.83], [-3.03, 4.59, 19.74], [4.54, 3.65, 20.6], [-3.03, 5.93, 21.18], [-1.51, 6.9, 22.04], [3.02, 3.3, 22.84], [-1.51, 5.62, 23.55], [-3.02, 4.58, 24.35], [4.53, 3.55, 25.07], [-0.0, 1.64, 7.23], [1.51, 2.24, 8.21], [-0.0, 3.31, 9.06], [-4.54, 5.54, 9.67], [-0.0, 0.0, 10.55], [1.51, 3.66, 11.43], [0.0, 1.37, 11.96], [1.51, 2.29, 12.86], [0.0, 3.2, 13.76], [-4.54, 5.49, 14.24], [0.0, 0.0, 15.15], [1.51, 3.68, 16.05], [0.0, 1.39, 16.54], [1.51, 2.29, 17.44], [0.0, 3.2, 18.35], [-4.54, 5.49, 18.83], [0.0, 0.0, 19.74], [1.51, 3.65, 20.61], [-0.0, 1.34, 21.19], [1.51, 2.31, 22.05], [-0.01, 3.3, 22.86], [-4.54, 5.61, 23.57], [0.0, 9.12, 24.36], [1.49, 3.58, 25.1], [-0.0, 6.22, 7.23], [1.51, 6.82, 8.21], [-0.0, 7.89, 9.06], [1.51, 5.54, 9.67], [-0.0, 4.59, 10.55], [-4.54, 3.66, 11.43], [0.0, 5.96, 11.96], [1.51, 6.88, 12.86], [0.0, 7.78, 13.76], [1.51, 5.49, 14.24], [0.0, 4.59, 15.15], [-4.54, 3.68, 16.05], [0.0, 5.97, 16.54], [1.51, 6.88, 17.44], [0.0, 7.78, 18.35], [1.51, 5.49, 18.83], [0.0, 4.59, 19.74], [-4.54, 3.65, 20.61], [0.01, 5.93, 21.18], [1.52, 6.9, 22.05], [0.01, 7.88, 22.85], [1.53, 5.62, 23.57], [0.01, 4.58, 24.34], [-4.52, 3.61, 25.1], [3.03, 6.22, 7.23], [-1.51, 2.24, 8.21], [-3.03, 3.31, 9.06], [4.54, 5.54, 9.67], [3.03, 4.59, 10.55], [-1.51, 3.66, 11.43], [3.03, 5.96, 11.96], [-1.51, 2.29, 12.86], [-3.03, 3.2, 13.76], [4.54, 5.49, 14.24], [3.03, 4.59, 15.15], [-1.51, 3.68, 16.05], [3.03, 5.97, 16.54], [-1.51, 2.29, 17.44], [-3.03, 3.2, 18.35], [4.54, 5.49, 18.83], [3.03, 4.59, 19.74], [-1.51, 3.64, 20.61], [3.03, 5.93, 21.19], [-1.51, 2.3, 22.05], [-3.01, 3.29, 22.87], [4.55, 5.61, 23.59], [3.03, 4.54, 24.35], [-1.5, 3.68, 25.17], [4.37, 3.56, 37.69], [2.69, 3.3, 35.95], [4.37, 3.56, 34.2], [2.69, 3.3, 32.46], [4.38, 3.56, 30.7], [2.7, 3.31, 28.95], [4.38, 3.58, 27.19], [-3.03, 6.11, 37.69], [1.35, 1.26, 35.95], [-3.03, 6.11, 34.2], [1.35, 1.26, 32.46], [-3.02, 6.11, 30.71], [1.36, 1.27, 28.96], [-3.02, 6.11, 27.28], [-4.37, 4.07, 37.69], [0.0, 8.4, 35.95], [-4.37, 4.07, 34.2], [0.0, 8.4, 32.46], [-4.37, 4.07, 30.7], [0.0, 8.4, 28.94], [-4.4, 4.07, 27.19], [2.35, 5.09, 37.69], [0.67, 4.83, 35.95], [2.35, 5.09, 34.2], [0.67, 4.83, 32.46], [2.35, 5.09, 30.7], [0.64, 4.82, 28.95], [2.34, 5.11, 27.32], [1.01, 3.05, 37.69], [-0.67, 2.79, 35.95], [1.01, 3.05, 34.2], [-0.67, 2.79, 32.46], [1.01, 3.05, 30.71], [-0.66, 2.8, 28.95], [1.05, 3.05, 27.2], [-0.34, 1.01, 37.69], [4.04, 5.34, 35.95], [-0.34, 1.01, 34.2], [4.04, 5.34, 32.46], [-0.34, 1.01, 30.71], [4.04, 5.34, 28.96], [-0.32, 1.04, 27.31], [0.34, 6.62, 37.69], [-1.34, 6.36, 35.95], [0.34, 6.62, 34.2], [-1.34, 6.36, 32.46], [0.34, 6.62, 30.7], [-1.34, 6.37, 28.94], [0.34, 6.57, 27.27], [-1.01, 4.58, 37.69], [-2.69, 4.32, 35.95], [-1.01, 4.58, 34.2], [-2.69, 4.32, 32.46], [-1.02, 4.58, 30.71], [-2.7, 4.32, 28.94], [-1.05, 4.57, 27.22], [-2.35, 2.54, 37.69], [2.02, 6.87, 35.95], [-2.35, 2.54, 34.2], [2.02, 6.87, 32.46], [-2.35, 2.54, 30.7], [2.02, 6.88, 28.94], [-2.33, 2.49, 27.24]], "largest_force_eV_per_A": 0.055}, "notes_on_the_results": {"known_limit": "Against measurements of liquid metals on crystals with a gap, this method's works of separation did worse than predicting no change. They are those of ideal, clean faces, and can be many times the measured ones, above all on diamond, SiC and nitrides. "}, "run_times": ["structure search with the learned potential PET-MAD and D3 (159 atoms): 169 s on 16 vCPUs (Intel Xeon).", "r²SCAN+rVV10 potentials and edges of a bulk crystal in our DFT code (6 atoms): 3 s on 16 vCPUs (AMD EPYC).", "HSE06 band edges of a bulk crystal in our DFT code (6 atoms): 5 s on 16 vCPUs (Intel Xeon).", "r²SCAN+rVV10 relaxation of a slab in our DFT code, 3 runs (63 to 159 atoms): 50 to 2,269 s each on 16 vCPUs (Intel Xeon).", "r²SCAN+rVV10 single point of a slab in our DFT code (159 atoms): 420 s on 60 vCPUs (Intel Xeon).", "r²SCAN+rVV10 single point of a slab in our DFT code, 2 runs (63 to 96 atoms): 65 to 137 s each on 16 vCPUs (Intel Xeon).", "r²SCAN+rVV10 single point of a slab in our DFT code, with no result as it stopped with an error, 2 runs: 749 to 757 s each on 16 vCPUs (Intel Xeon)."]}